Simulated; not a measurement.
{"material": "I4mm Pb₂ZrTiO₆(100) [perovskite (110)] on Pnma YScO₃(001)", "family": "junctions of semiconductors and insulators", "design": {"substrate": "YScO3", "film": "Pb2ZrTiO6", "fit": 1}, "method": "One abrupt interface between two stoichiometric slabs in vacuum, at 0 K, with the film strained to the substrate. Indices are on the axes of each space group's standard setting. Each crystal was relaxed beforehand in r²SCAN+rVV10 in VASP. The learned potential PET-MAD ranked its faces and endings, and with D3 chose the arrangement, and but for magnetic metals and some other magnets set the film's thinning and inner displacements and each slab's far face, which DFT holds as they are. r²SCAN+rVV10 in our DFT code (PAW, 480 eV, dipole correction) relaxed up to 6 Å on each side of the interface, and the same atoms of each slab alone, for up to three pairs of endings. The values are those of the pair with the highest work of separation less the cost of its two cuts, which is the potential's less what the bare slabs gain in DFT. That pair's bare film is then compared, by its shape, with a table, made once beforehand, of the substrates that this library's calculations relaxed for the same cut of its face. Here the most like of them lies clearly above the lowest in a cell that tiles this one, of those with no more paired anions. So the film is also started from that lowest slab, strained to fit, and relaxed and run in the same way as the search's. It ends 0.37 J/m² lower, so the work of separation, the film's bare levels and the dipole are that film's. The field that carries the film's band edges to the interface in the joined cell is still fitted with the search's own film. Band edges are those of the unstrained bulk crystals in HSE06, plus any spin–orbit shift, lined up by the atoms' potentials in each slab's middle, and followed to the interface along any field there. The spin–orbit shifts of Pb₂ZrTiO₆ are HSE06's own, on that build. They're how far the whole zone's edges move, against the mean potential, when the coupling is turned on. The spin–orbit shifts of YScO₃ are from r²SCAN in VASP.", "check_against_measurements": {"summary": "The valence offsets were compared with published measurements on 103 pairs, whatever face was measured, and the conduction offsets on 40, many of them derived from measured gaps. They were 0.91 and 0.93 eV off (root mean square). Half of the valence offsets were within 0.38 eV, but 19 missed by over 1 eV, and the worst by 3.9 eV. Sorted afterwards, those with a face that is said to be made neutral by a partly filled plane, or with a warning of a field, did no better than predicting no change, and those with a gap of over 6 eV were about 1.2 eV off. The work and the dipole are unchecked. About a fifth of the library was added after this comparison: most of its magnets, ordered alloys and semimetals, every crystal of over 24 atoms, and those with Pr, Nd or a noble gas.", "properties": {"valence offset": {"bar": "missed, with a mean error in a change of 0.92 eV, against a bar of 0.35 and 1.76 for predicting no change", "least_change_taken_as_resolved": "0.95 eV"}, "conduction offset": {"bar": "missed, with a mean error in a change of 0.70 eV, against a bar of 0.35 and 1.42 for predicting no change", "least_change_taken_as_resolved": "0.95 eV"}}}, "known_limit": "Our DFT code often warns that a k-mesh, which is shifted off Γ, lacks the crystal's symmetry. For 107 bulk crystals with that warning, the HSE06 gaps were within 0.1 eV of VASP's. Its effect on the slabs is untested.", "warnings": ["Pb₂ZrTiO₆ is a small ordered cell, which stands for a crystal whose mixed atoms are usually disordered. Its gap and band edges may differ from a random one's by a few tenths of an eV.", "Nothing tests how far the two crystals would react in time, or whether this interface could be grown. Other faces, endings or oxygen contents can give very different values."], "caution": "Some of these results are doubtful; see the notes after them.", "substrate": {"formula": "YScO3", "space_group": "Pnma", "lattice_lengths_A": [5.715, 7.888, 5.417], "face": "(001)", "cells_in_the_ending": 1, "outer_planes_before_relaxing": "O₂, O at 0.3 Å, Y₂Sc₂ at 1.0 Å, O at 1.7 Å", "on_the_relaxed_bare_face": "each element's outermost atom lies at a depth of 0.0 Å for O, 0.7 Å for Y and 0.8 Å for Sc", "hse06_gap_eV": 6.29, "r2scan_rvv10_gap_without_spin_orbit_coupling_eV": 5.03, "spin_orbit_coupling_included": true, "bare_ionisation_energy_eV": 6.72, "bare_electron_affinity_eV": 0.43}, "film": {"formula": "Pb2ZrTiO6", "space_group": "I4mm", "lattice_lengths_A": [5.683, 5.683, 8.287], "face": "(100)", "cells_in_the_ending": 1, "outer_planes_before_relaxing": "O₂, Pb₂ZrTiO₂ at 1.5 Å, O₄ at 2.9 Å (the cut goes through a plane of O₄, and leaves it partly filled, with O₂)", "on_the_relaxed_bare_face": "each element's outermost atom lies at a depth of 0.0 Å for Pb, 0.2 Å for O, 1.7 Å for Zr and 2.2 Å for Ti", "note": "The lattice lengths are the unstrained crystal's, and the bare levels the strained film's.", "hse06_gap_eV": 3.11, "r2scan_rvv10_gap_without_spin_orbit_coupling_eV": 2.58, "spin_orbit_coupling_included": true, "bare_ionisation_energy_eV": 5.58, "bare_electron_affinity_eV": 2.47}, "fit": "1 cell of Pb₂ZrTiO₆(100) on 1 of YScO₃(001), with [010] along [100], in 45.1 Å² and 140 atoms; the film is strained by +0.6% and −4.8% in the plane and +2.0% along its normal", "values": {"valence_offset_eV": 0.59, "conduction_offset_eV": -2.59, "work_of_separation_J_per_m2": 2.66, "shortest_distance_across_A": 1.94, "interface_dipole_eV": -0.55, "alignment": "straddling (type I), with the lower conduction edge in Pb₂ZrTiO₆ and the higher valence edge in Pb₂ZrTiO₆"}, "standard_errors": {}, "definitions": {"valence_offset_eV": "The film's valence edge less the substrate's.", "conduction_offset_eV": "The film's conduction edge less the substrate's.", "work_of_separation_J_per_m2": "The energy to part the interface into two relaxed slabs, with the film still strained.", "shortest_distance_across_A": "The shortest distance between an atom of the substrate and one of the film.", "interface_dipole_eV": "How far joining raises the film's levels against the substrate's, from where a common vacuum level puts them."}, "search": ["the learned potential PET-MAD, with D3's dispersion, relaxed 32 placings, and has a work of separation of 3.11 J/m² for this one, against its own bare slabs", "YScO₃ ends, before relaxing and in one cell of its face, in O₂, O at 0.3 Å, Y₂Sc₂ at 1.0 Å, O at 1.7 Å", "Pb₂ZrTiO₆ ends, before relaxing and in one cell of its face, in O₂, Pb₂ZrTiO₂ at 1.5 Å, O₄ at 2.9 Å (the cut goes through a plane of O₄, and leaves it partly filled, with O₂)", "Pb₂ZrTiO₆'s indices are on its ordered cell's axes, and its (100) is the (110) face of its parent perovskite"], "other_endings": [], "bonding": "shortest distance across 1.94 Å (Ti–O, the film's atom first); contacts within 1.17 times their covalent radii and 0.7 Å of both atoms' shortest: Ti–O 2.2 per nm² at 1.94 Å, O–Sc 4.4 per nm² at 2.07–2.16 Å, Zr–O 2.2 per nm² at 2.10 Å, O–Y 8.9 per nm² at 2.32–2.64 Å, Pb–O 4.4 per nm² at 2.35–2.44 Å", "structure": {"cell_A": [[5.715, 0.0, 0.0], [0.0, 7.888, 0.0], [0.0, 0.0, 51.84]], "symbols": "O O O Y Sc Sc Y O O O O O O Y Sc Sc Y O O O O O O Y Sc Sc Y O O O O O O Y Sc Sc Y O O O O O O Y Sc Sc Y O O O O O O Y Sc Sc Y O O O O O O Y Sc Sc Y O O O O O Pb Pb Zr Ti O O O O O O Pb Pb Zr Ti O O O O O O Pb Pb Zr Ti O O O O O O Pb Pb Zr Ti O O O O O O Pb Pb Zr Ti O O O O O O Pb Pb Zr Ti O O O O O O Pb Pb Zr Ti O O O O", "substrate_atoms": 70, "positions_from_the_learned_potential_A": [[2.09, 3.76, 6.79], [2.09, 0.18, 6.79], [0.33, 5.92, 7.06], [3.08, 1.97, 7.53], [0.22, 7.85, 7.58], [0.22, 3.98, 7.57], [2.61, 5.92, 7.56], [5.35, 1.97, 7.83], [4.06, 4.49, 8.65], [4.07, 7.34, 8.65], [1.08, 4.36, 9.34], [1.09, 7.46, 9.34], [2.53, 1.97, 9.6], [5.36, 5.91, 10.12], [2.9, 7.87, 10.28], [2.9, 3.96, 10.28], [0.38, 1.97, 10.39], [3.2, 5.92, 10.98], [4.61, 3.38, 11.32], [4.61, 0.57, 11.32], [1.76, 3.41, 11.95], [1.76, 0.53, 11.95], [0.33, 5.92, 12.28], [3.22, 1.97, 12.88], [0.0, 0.0, 12.98], [0.0, 3.94, 12.98], [2.49, 5.92, 13.08], [5.39, 1.97, 13.68], [3.96, 4.48, 14.0], [3.96, 7.36, 14.0], [1.1, 4.48, 14.66], [1.1, 7.36, 14.66], [2.53, 1.97, 14.99], [5.35, 5.92, 15.59], [2.86, 0.0, 15.69], [2.86, 3.94, 15.69], [0.36, 1.97, 15.79], [3.18, 5.92, 16.39], [4.61, 3.41, 16.71], [4.61, 0.53, 16.71], [1.76, 3.41, 17.37], [1.76, 0.53, 17.37], [0.33, 5.92, 17.69], [3.22, 1.97, 18.29], [0.0, 0.0, 18.4], [0.0, 3.94, 18.4], [2.49, 5.92, 18.5], [5.39, 1.97, 19.1], [3.96, 4.48, 19.42], [3.96, 7.36, 19.42], [1.1, 4.49, 20.06], [1.1, 7.35, 20.06], [2.53, 1.97, 20.39], [5.34, 5.92, 20.99], [2.85, 7.89, 21.1], [2.85, 3.94, 21.09], [0.36, 1.96, 21.22], [3.18, 5.91, 21.82], [4.6, 3.43, 22.12], [4.62, 0.48, 22.09], [1.75, 3.42, 22.76], [1.74, 0.57, 22.75], [0.33, 5.89, 23.12], [3.21, 2.0, 23.73], [0.01, 7.86, 23.76], [5.71, 3.93, 23.78], [2.54, 5.86, 23.94], [5.4, 1.96, 24.32], [1.26, 4.31, 25.4], [3.94, 7.46, 24.85], [4.67, 7.84, 45.05], [1.12, 3.95, 44.94], [5.6, 5.92, 44.01], [5.6, 2.08, 44.04], [3.08, 0.03, 43.95], [2.54, 3.94, 43.87], [2.98, 2.07, 44.17], [2.97, 5.8, 44.06], [1.66, 3.86, 42.28], [4.47, 3.85, 42.77], [4.17, 7.88, 42.31], [1.31, 7.81, 42.55], [2.68, 2.15, 40.87], [2.81, 6.2, 40.98], [5.61, 3.98, 41.09], [0.01, 0.03, 41.13], [5.69, 5.96, 41.07], [0.1, 1.87, 41.01], [4.3, 7.75, 39.64], [1.37, 7.75, 39.64], [1.44, 3.8, 39.55], [4.23, 3.8, 39.55], [5.68, 6.22, 38.14], [5.68, 2.28, 38.14], [2.83, 0.07, 38.14], [2.83, 4.01, 38.14], [2.84, 2.01, 38.15], [2.84, 5.81, 38.15], [1.44, 3.81, 36.74], [4.23, 3.81, 36.74], [4.3, 7.75, 36.65], [1.37, 7.75, 36.65], [2.83, 2.27, 35.24], [2.83, 6.23, 35.24], [5.69, 4.02, 35.24], [5.69, 0.06, 35.24], [5.69, 5.95, 35.25], [5.7, 1.87, 35.25], [4.3, 7.75, 33.84], [1.37, 7.75, 33.84], [1.44, 3.8, 33.76], [4.23, 3.8, 33.75], [5.68, 6.22, 32.34], [5.68, 2.28, 32.34], [2.83, 0.07, 32.34], [2.83, 4.01, 32.34], [2.84, 2.01, 32.35], [2.84, 5.81, 32.35], [1.44, 3.81, 30.94], [4.23, 3.81, 30.94], [4.31, 7.71, 30.83], [1.35, 7.68, 30.9], [2.63, 2.11, 29.55], [2.58, 6.09, 29.49], [5.6, 3.92, 29.43], [5.61, 0.04, 29.44], [0.1, 5.92, 29.29], [0.1, 1.85, 29.62], [4.43, 0.12, 27.95], [1.53, 0.05, 28.19], [1.55, 3.65, 28.05], [4.32, 3.63, 27.82], [5.62, 5.91, 26.63], [0.07, 2.02, 26.62], [2.83, 7.88, 26.58], [2.8, 3.98, 26.54], [2.79, 1.98, 26.01], [2.9, 5.79, 26.92], [3.89, 4.25, 24.89], [1.25, 7.36, 25.34]], "relaxed_positions_A": [[2.09, 3.76, 6.79], [2.09, 0.18, 6.79], [0.33, 5.92, 7.06], [3.08, 1.97, 7.53], [0.22, 7.85, 7.58], [0.22, 3.98, 7.57], [2.61, 5.92, 7.56], [5.35, 1.97, 7.83], [4.06, 4.49, 8.65], [4.07, 7.34, 8.65], [1.08, 4.36, 9.34], [1.09, 7.46, 9.34], [2.53, 1.97, 9.6], [5.36, 5.91, 10.12], [2.9, 7.87, 10.28], [2.9, 3.96, 10.28], [0.38, 1.97, 10.39], [3.2, 5.92, 10.98], [4.61, 3.38, 11.32], [4.61, 0.57, 11.32], [1.76, 3.41, 11.95], [1.76, 0.53, 11.95], [0.33, 5.92, 12.28], [3.22, 1.97, 12.88], [0.0, 0.0, 12.98], [0.0, 3.94, 12.98], [2.49, 5.92, 13.08], [5.39, 1.97, 13.68], [3.96, 4.48, 14.0], [3.96, 7.36, 14.0], [1.1, 4.48, 14.66], [1.1, 7.36, 14.66], [2.53, 1.97, 14.99], [5.35, 5.92, 15.59], [2.86, 0.0, 15.69], [2.86, 3.94, 15.69], [0.36, 1.97, 15.79], [3.18, 5.92, 16.39], [4.61, 3.41, 16.71], [4.61, 0.53, 16.71], [1.76, 3.41, 17.37], [1.76, 0.53, 17.37], [0.33, 5.92, 17.69], [3.22, 1.97, 18.29], [0.0, 0.0, 18.4], [0.0, 3.94, 18.4], [2.49, 5.92, 18.5], [5.39, 1.97, 19.1], [3.96, 4.48, 19.42], [3.96, 7.36, 19.42], [1.1, 4.48, 20.07], [1.11, 7.35, 20.07], [2.53, 1.97, 20.4], [5.34, 5.92, 20.99], [2.85, 7.89, 21.1], [2.85, 3.94, 21.09], [0.36, 1.97, 21.22], [3.18, 5.91, 21.82], [4.6, 3.43, 22.12], [4.62, 0.48, 22.09], [1.75, 3.42, 22.76], [1.75, 0.56, 22.75], [0.33, 5.89, 23.12], [3.21, 2.0, 23.73], [0.01, 7.87, 23.76], [5.71, 3.93, 23.78], [2.53, 5.86, 23.94], [5.41, 1.96, 24.31], [1.27, 4.31, 25.4], [3.94, 7.46, 24.85], [4.67, 7.84, 45.06], [1.12, 3.95, 44.95], [5.6, 5.93, 44.02], [5.6, 2.09, 44.05], [3.07, 0.03, 43.95], [2.54, 3.95, 43.87], [2.98, 2.08, 44.18], [2.97, 5.81, 44.07], [1.66, 3.87, 42.29], [4.47, 3.86, 42.78], [4.17, 7.88, 42.31], [1.31, 7.81, 42.56], [2.68, 2.16, 40.87], [2.81, 6.21, 40.99], [5.61, 3.99, 41.1], [0.01, 0.04, 41.14], [5.69, 5.96, 41.08], [0.1, 1.88, 41.02], [4.3, 7.76, 39.64], [1.37, 7.76, 39.65], [1.44, 3.81, 39.56], [4.23, 3.81, 39.56], [5.68, 6.23, 38.15], [5.68, 2.29, 38.15], [2.83, 0.08, 38.15], [2.83, 4.02, 38.15], [2.84, 2.02, 38.15], [2.84, 5.82, 38.16], [1.44, 3.82, 36.74], [4.23, 3.81, 36.75], [4.3, 7.76, 36.66], [1.37, 7.75, 36.66], [2.83, 2.28, 35.25], [2.83, 6.24, 35.25], [5.69, 4.02, 35.25], [5.69, 0.07, 35.25], [5.69, 5.96, 35.26], [5.7, 1.87, 35.26], [4.3, 7.76, 33.85], [1.37, 7.76, 33.85], [1.44, 3.81, 33.76], [4.23, 3.81, 33.76], [5.68, 6.23, 32.35], [5.68, 2.29, 32.35], [2.83, 0.08, 32.35], [2.83, 4.02, 32.35], [2.84, 2.02, 32.36], [2.84, 5.82, 32.36], [1.44, 3.82, 30.95], [4.23, 3.81, 30.95], [4.31, 7.71, 30.83], [1.35, 7.69, 30.91], [2.64, 2.1, 29.54], [2.6, 6.07, 29.49], [5.6, 3.93, 29.44], [5.62, 0.03, 29.44], [0.11, 5.92, 29.29], [0.09, 1.86, 29.64], [4.43, 0.12, 27.96], [1.53, 0.08, 28.2], [1.54, 3.64, 28.05], [4.32, 3.64, 27.82], [5.6, 5.9, 26.63], [0.06, 2.01, 26.64], [2.83, 7.89, 26.58], [2.8, 3.98, 26.54], [2.79, 1.99, 26.01], [2.9, 5.8, 26.94], [3.9, 4.26, 24.9], [1.25, 7.36, 25.34]], "largest_force_eV_per_A": 0.054}, "notes_on_the_results": {"warnings": ["The slab of Pb₂ZrTiO₆ carries a field, by which its levels are put 0.25 eV lower at the interface than in its middle. The values are less sure for that.", "Pb₂ZrTiO₆'s bare levels, and so the dipole, are those of its partly filled plane, and may be far from a real surface's. So may the line-up, where the crystals hardly bond.", "The joined cell has rearranged, moving an atom of O in YScO₃ by 2.8 Å, and another search could end elsewhere.", "Alone, the slab of Pb₂ZrTiO₆ has rearranged, moving an atom of O by 2.9 Å. Its bare levels are that slab's, and the work is measured against it.", "The joined cell is the search's own, and wasn't started again from the lower bare film, so it may not be the lowest. A lower one would have a higher work, and could have another line-up and dipole.", "The comparison with measurements had each search's own bare slabs and joined cell, so it doesn't test a work that is found this way.", "The comparison with measurements had no search of the whole zone, and took every spin–orbit shift from r²SCAN, so it doesn't test how the edges of Pb₂ZrTiO₆ are found here."]}, "run_times": ["structure search with the learned potential PET-MAD and D3 (140 atoms): 521 s on 16 vCPUs (AMD EPYC).", "r²SCAN+rVV10 potentials and edges of a bulk crystal in our DFT code, 2 runs (10 to 20 atoms): 7 to 13 s each on 16 vCPUs (AMD EPYC).", "HSE06 band edges of a bulk crystal in our DFT code (20 atoms): 14 s on 60 vCPUs (AMD EPYC).", "HSE06 band edges of a bulk crystal in our DFT code (10 atoms): 39 s on 16 vCPUs (Intel Xeon).", "r²SCAN+rVV10 relaxation of a slab in our DFT code, 3 runs (70 to 140 atoms): 60 to 550 s each on 16 vCPUs (AMD EPYC, Intel Xeon).", "r²SCAN+rVV10 single point of a slab in our DFT code, 3 runs (70 to 140 atoms): 43 to 213 s each on 16 vCPUs (Intel Xeon).", "r²SCAN+rVV10 relaxation of the film that starts from the table's slab in our DFT code (70 atoms): 215 s on 16 vCPUs (Intel Xeon).", "r²SCAN+rVV10 single point of the film that starts from the table's slab in our DFT code (70 atoms): 168 s on 16 vCPUs (Intel Xeon).", "HSE06 band edges of YScO₃, at listed points and over the zone, in our DFT code (20 atoms): 14 s on 16 vCPUs (AMD EPYC).", "HSE06 band edges of Pb₂ZrTiO₆, at listed points and over the zone, in our DFT code (10 atoms): 21 s on 16 vCPUs (AMD EPYC).", "HSE06 band edges of Pb₂ZrTiO₆ over the zone, without and with spin–orbit coupling, each started from r²SCAN, in our DFT code (10 atoms): 351 s on 16 vCPUs (Intel Xeon)."]}